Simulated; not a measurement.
{"formula": "Fr2AuOH", "space_group": "P2_1/m", "property": "orbital make-up of the electronic states", "method": {"name": "r²SCAN+rVV10, with Löwdin's projections of the states", "program": "our DFT code", "known_error": "In our tests on 61 crystals, our DFT code and VASP agreed within 0.05 eV on a centre and 1 point on a share nine times in ten, but another choice of orbitals often changes a share by 10 to 60% of itself, and typically moves a centre by 0.1 eV, or by 0.3 for an early metal's d and 0.7 for a metal's p."}, "notes": ["Our DFT code projects the states on free atoms' orbitals, made orthogonal by Löwdin's method, and our own script averages over energy, so counts and shares are approximate.", "A shell's centre is the mean energy of the middle 80% of its filled states, over all its element's atoms, and its marks are the means around their 10% and 90% points. Its count includes its share of the bonds, so a formally empty shell has one too.", "What a shell has below the lowest energy that is counted, as in the 2s bands of N, O and F, is left out, so its count can be short.", "Energies are from the valence-band top, and states are counted down to −12 eV. A shell may have gaps between its marks, so its centre is a mean and needn't be a level. Weight in a distant band can pull a mark far out, and the centre too.", "The shares of the highest filled and the lowest empty state are means over any states that are degenerate with them. Those within 0.3 eV can differ, since a flatter band nearby can outweigh that state.", "These states are calculated without spin–orbit coupling, which would split Au 5d.", "The remaining notes are on the crystal's structure and ground state.", "Nearly all the compounds of Fr from which the hull is built are copies of like elements' compounds, so a missing competing phase is likelier than usual.", "In our tests on compounds of Rh, Ir, Pd, Pt or Au with oxygen or a halogen, the gap in r²SCAN+rVV10 was typically 30 to 50% narrower than HSE06's, which may itself be too wide."], "caution": "Some of these results are doubtful; see the notes after them.", "values": {"filled_shells": {"Au 5d": {"electrons_per_atom": 9.9, "centre_eV": -1.65, "lower_mark_eV": -1.8, "upper_mark_eV": -1.5}, "O 2p": {"electrons_per_atom": 5.2, "centre_eV": -1.8, "lower_mark_eV": -5.2, "upper_mark_eV": -0.6}, "H 1s": {"electrons_per_atom": 0.3, "centre_eV": -4.52, "lower_mark_eV": -6.4, "upper_mark_eV": -4.2}}, "shares_within_0.3_eV_of_the_valence_band_top_percent": {"O 2p": 22, "Au 5d": 1, "the rest": 76}, "shares_within_0.3_eV_of_the_conduction_band_bottom_percent": {"O 2p": 3, "H 1s": 2, "the rest": 95}, "shares_of_the_highest_filled_state_percent": {"O 2p": 20, "Au 5d": 1, "the rest": 79}, "shares_of_the_lowest_empty_state_percent": {"O 2p": 2, "H 1s": 1, "the rest": 97}}, "structure": {"cell": {"a": 7.129, "b": 4.599, "c": 9.649, "beta": 108.63}, "sites": [["Fr", "2e", 0.1988, 0.25, 0.3865], ["Fr", "2e", 0.2271, 0.25, 0.9589], ["Au", "2e", 0.6593, 0.25, 0.301], ["O", "2e", 0.8001, 0.25, 0.8296], ["H", "2e", 0.657, 0.25, 0.7893]], "relaxed_in": "r²SCAN+rVV10", "starting_structure": "a guess, made by putting other elements into another crystal's structure, with its cell estimated from like compounds, by learned potentials and a fit to DFT's volumes"}, "ground_state": {"method": "r²SCAN+rVV10", "program": "our DFT code", "energy_above_hull_meV_per_atom": 35, "magnetic_order": "none"}, "notes_on_the_results": {"notes": ["The rest of the states lies in shells that aren't named, such as most elements' outer s, or in no orbital, as between the atoms. At the valence-band top and conduction-band bottom it is so large that the named shells are a poor description. Most metals' empty p shells aren't projected on, so their neighbours' counts and shares take in part of that weight."]}, "run_times": {"this_property": ["Our DFT code, r²SCAN+rVV10 single point with density of states (10 atoms, 72 k-points, 576-point k-mesh for the density of states): 40 s on 16 vCPUs (Intel Xeon)."]}}